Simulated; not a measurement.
{"formula": "GeP2", "space_group": "Pbam", "property": "Raman spectrum", "method": {"name": "harmonic modes at Γ, from force constants by displacements in r²SCAN+rVV10, and Born charges and Raman tensors by perturbation theory in r²SCAN, with Placzek's formula for a powder's areas at 532 nm and 300 K, off resonance", "program": "The DFT code, with our own scripts for the modes, their symmetries and their areas", "known_error": "In our tests on 40 insulators, half of 110 measured Raman lines were met within 1.4%, and nine in ten within 7%; the line of largest area was the one that is measured strongest in 8 of 10 crystals (whose spectra we took from memory), and no efficiency was set against a measured one."}, "notes": ["Strongest means of largest area. Widths aren't calculated, and a narrow line may stand taller.", "Only a few kinds of bond are examined in naming a mode's motion, so it may also stretch others.", "The remaining notes are on the crystal's structure and ground state.", "The gap in r²SCAN+rVV10 is typically 20 to 30% too narrow, by our tests."], "caution": "Some of these results are doubtful; see the notes after them.", "values": {"lines_allowed_by_symmetry": 36, "strongest_line_cm-1": 271, "strongest_line_percent_of_area": 28, "strongest_line_efficiency_1e-9_per_cm_per_sr": 13000, "total_efficiency_1e-9_per_cm_per_sr": 47000, "lines": [{"frequency_cm-1": 29, "symmetry": "B2g", "area_percent_of_strongest": null, "kinetic_energy_and_motion": "Ge 56%, P 44%"}, {"frequency_cm-1": 29, "symmetry": "Ag", "area_percent_of_strongest": null, "kinetic_energy_and_motion": "Ge 58%, P 42%"}, {"frequency_cm-1": 48, "symmetry": "B1g", "area_percent_of_strongest": null, "kinetic_energy_and_motion": "Ge 54%, P 46%"}, {"frequency_cm-1": 71, "symmetry": "Ag", "area_percent_of_strongest": 20, "kinetic_energy_and_motion": "P 51%, Ge 49%"}, {"frequency_cm-1": 74, "symmetry": "B1g", "area_percent_of_strongest": 23, "kinetic_energy_and_motion": "Ge 57%, P 43%"}, {"frequency_cm-1": 84, "symmetry": "B3g", "area_percent_of_strongest": "<1", "kinetic_energy_and_motion": "Ge 56%, P 44%"}, {"frequency_cm-1": 92, "symmetry": "Ag", "area_percent_of_strongest": 50, "kinetic_energy_and_motion": "Ge 54%, P 46%"}, {"frequency_cm-1": 108, "symmetry": "B3g", "area_percent_of_strongest": 3, "kinetic_energy_and_motion": "Ge 73%, P 27%"}, {"frequency_cm-1": 111, "symmetry": "B1g", "area_percent_of_strongest": 2, "kinetic_energy_and_motion": "P 59%, Ge 41%"}, {"frequency_cm-1": 122, "symmetry": "B2g", "area_percent_of_strongest": 1, "kinetic_energy_and_motion": "Ge 66%, P 34%"}, {"frequency_cm-1": 132, "symmetry": "B3g", "area_percent_of_strongest": 2, "kinetic_energy_and_motion": "P 82%, Ge 18%"}, {"frequency_cm-1": 133, "symmetry": "B2g", "area_percent_of_strongest": 7, "kinetic_energy_and_motion": "P 76%, Ge 24%"}, {"frequency_cm-1": 160, "symmetry": "B1g", "area_percent_of_strongest": 3, "kinetic_energy_and_motion": "Ge 68%, P 32%"}, {"frequency_cm-1": 177, "symmetry": "Ag", "area_percent_of_strongest": 5, "kinetic_energy_and_motion": "P 57%, Ge 43%"}, {"frequency_cm-1": 187, "symmetry": "Ag", "area_percent_of_strongest": 28, "kinetic_energy_and_motion": "Ge 56%, P 44%"}, {"frequency_cm-1": 187, "symmetry": "B1g", "area_percent_of_strongest": 2, "kinetic_energy_and_motion": "P 57%, Ge 43%"}, {"frequency_cm-1": 271, "symmetry": "Ag", "area_percent_of_strongest": 100, "kinetic_energy_and_motion": "P 89%; stretches Ge–P"}, {"frequency_cm-1": 278, "symmetry": "B1g", "area_percent_of_strongest": "<1", "kinetic_energy_and_motion": "P 86%; stretches Ge–P"}, {"frequency_cm-1": 309, "symmetry": "B1g", "area_percent_of_strongest": "<1", "kinetic_energy_and_motion": "P 93%; stretches Ge–P"}, {"frequency_cm-1": 328, "symmetry": "Ag", "area_percent_of_strongest": 19, "kinetic_energy_and_motion": "P 68%, Ge 32%; stretches Ge–P"}, {"frequency_cm-1": 343, "symmetry": "Ag", "area_percent_of_strongest": 24, "kinetic_energy_and_motion": "P 93%; stretches Ge–P"}, {"frequency_cm-1": 346, "symmetry": "B1g", "area_percent_of_strongest": 5, "kinetic_energy_and_motion": "P 78%, Ge 22%; stretches Ge–P"}, {"frequency_cm-1": 359, "symmetry": "Ag", "area_percent_of_strongest": "<1", "kinetic_energy_and_motion": "P 71%, Ge 29%; stretches Ge–P"}, {"frequency_cm-1": 360, "symmetry": "B3g", "area_percent_of_strongest": 2, "kinetic_energy_and_motion": "P 84%, Ge 16%; stretches Ge–P and P–P"}, {"frequency_cm-1": 362, "symmetry": "B2g", "area_percent_of_strongest": 15, "kinetic_energy_and_motion": "P 86%; stretches Ge–P and P–P"}, {"frequency_cm-1": 372, "symmetry": "B2g", "area_percent_of_strongest": 4, "kinetic_energy_and_motion": "P 88%; stretches P–P and Ge–P"}, {"frequency_cm-1": 373, "symmetry": "B3g", "area_percent_of_strongest": 3, "kinetic_energy_and_motion": "P 88%; stretches P–P and Ge–P"}, {"frequency_cm-1": 374, "symmetry": "B1g", "area_percent_of_strongest": 5, "kinetic_energy_and_motion": "P 68%, Ge 32%; stretches Ge–P"}, {"frequency_cm-1": 377, "symmetry": "Ag", "area_percent_of_strongest": 15, "kinetic_energy_and_motion": "P 69%, Ge 31%; stretches Ge–P"}, {"frequency_cm-1": 377, "symmetry": "B1g", "area_percent_of_strongest": 2, "kinetic_energy_and_motion": "P 70%, Ge 30%; stretches Ge–P"}, {"frequency_cm-1": 378, "symmetry": "B2g", "area_percent_of_strongest": 3, "kinetic_energy_and_motion": "P 72%, Ge 28%; stretches Ge–P"}, {"frequency_cm-1": 381, "symmetry": "B3g", "area_percent_of_strongest": 3, "kinetic_energy_and_motion": "P 76%, Ge 24%; stretches Ge–P"}, {"frequency_cm-1": 395, "symmetry": "Ag", "area_percent_of_strongest": 3, "kinetic_energy_and_motion": "P 71%, Ge 29%; stretches Ge–P"}, {"frequency_cm-1": 407, "symmetry": "B1g", "area_percent_of_strongest": 4, "kinetic_energy_and_motion": "P 68%, Ge 32%; stretches Ge–P"}, {"frequency_cm-1": 437, "symmetry": "Ag", "area_percent_of_strongest": 5, "kinetic_energy_and_motion": "P 99%; stretches P–P"}, {"frequency_cm-1": 438, "symmetry": "B1g", "area_percent_of_strongest": 2, "kinetic_energy_and_motion": "P 99%; stretches P–P"}], "optical_modes_by_where_symmetry_allows_them": {"Raman": "12Ag + 12B1g + 6B2g + 6B3g", "infrared": "5B1u + 11B2u + 11B3u", "neither Raman nor infrared": "6Au"}, "mean_electronic_permittivity": 10.13}, "structure": {"cell": {"a": 10.056, "b": 14.477, "c": 3.504}, "sites": [["Ge", "4g", 0.0849, 0.1429, 0], ["Ge", "4h", 0.1978, 0.7686, 0.5], ["P", "4g", 0.1561, 0.2957, 0], ["P", "4g", 0.2242, 0.5486, 0], ["P", "4h", 0.0542, 0.8959, 0.5], ["P", "4h", 0.1123, 0.6121, 0.5]], "relaxed_in": "r²SCAN+rVV10", "starting_structure": "a guess, made by putting other elements into another crystal's structure, and relaxing or resizing it with learned potentials"}, "ground_state": {"method": "r²SCAN+rVV10", "program": "dft", "energy_above_hull_meV_per_atom": 3, "magnetic_order": "none"}, "notes_on_the_results": {"notes": ["Its lines under 50 cm⁻¹ aren't counted among the strongest, in the shares or in the efficiencies. They lie close to the laser's own line, and their areas go nearly as the inverse square of an unsure frequency. As calculated, and in percent of the strongest line above 50 cm⁻¹, those areas are 11 at 29, 14 at 29 and 2 at 48 cm⁻¹.", "In the vibration at 271 cm⁻¹, with the largest move of an atom taken as 0.1 Å, the first-order changes of length include 0.00 to +0.11 Å for Ge–P (2.31 to 2.42 Å long, and changing most at 2.42).", "For the three strongest lines above 50 cm⁻¹, the sites with at least 15% of the kinetic energy are: P4 (58%) in the Ag line at 271 cm⁻¹; Ge1 (44%) and P2 (16%) in the Ag line at 92 cm⁻¹; Ge2 (47%) and P3 (27%) in the Ag line at 187 cm⁻¹. An element's sites are numbered in the structure's order.", "With a least direct gap of only 1.19 eV in r²SCAN+rVV10, the Raman strengths are rough, and in our test a gap of 1.2 eV gave ZnO the wrong strongest line. They grow fast as a gap narrows, so any error in the gap shows in them, and a laser of 2.33 eV that is near the real gap, or above it, gives other strengths, by resonance.", "A separate calculation of its harmonic spectrum, by frozen waves, found no imaginary mode at its own wavevectors.", "The remaining notes are on the crystal's structure and ground state.", "Learned potentials relaxed some other structures of this formula and put them higher, and DFT didn't calculate them, so one may still be lower."]}, "run_times": {"this_property": ["r²SCAN+rVV10 finite-difference Γ-point phonons with their ground state (24 atoms, 60 k-points): 6.2 min on 16 vCPUs (Intel Xeon).", "r²SCAN DFPT permittivity and Born charges with their ground state (24 atoms, 60 k-points, further k-points of its own for the field's response): 90 s on 16 vCPUs (AMD EPYC).", "r²SCAN DFPT Raman tensors and χ⁽²⁾ with their ground state (24 atoms, 42 k-points, 260-point k-mesh for the density and further k-points of its own for the field's response): 22 min on 16 vCPUs (Intel Xeon).", "Together these used 8.0 vCPU-hours."]}}